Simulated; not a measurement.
{"material": "I4/mcm Ni₂B(101) on Fm-3m BaO(100)", "family": "metals on semiconductors and insulators", "design": {"substrate": "BaO", "film": "Ni2B", "fit": 1}, "method": "One abrupt interface between two stoichiometric slabs in vacuum, at 0 K, with the film strained to the substrate. Indices are on the axes of each space group's standard setting. Each crystal was relaxed beforehand in r²SCAN+rVV10 in VASP. The learned potential PET-MAD ranked its faces and endings, and with D3 chose the arrangement, and but for magnetic metals and some other magnets set the film's thinning and inner displacements and each slab's far face, which DFT holds as they are. r²SCAN+rVV10 in our DFT code (PAW, 480 eV, dipole correction) relaxed up to 6 Å on each side of the interface, and the same atoms of each slab alone, for up to three pairs of endings. The values are those of the pair with the highest work of separation less the cost of its two cuts, which is the potential's less what the bare slabs gain in DFT. Band edges are those of the unstrained bulk crystals in HSE06, plus any spin–orbit shift from r²SCAN in VASP, lined up by the atoms' potentials in each slab's middle, and followed to the interface along any field there.", "check_against_measurements": {"summary": "The barriers were compared with published measurements on 249 pairs, whatever face was measured and with a pair's two barriers related by its measured gap, and were 0.45 eV off for electrons and 0.53 for holes (root mean square), with the largest misses on wide gaps. Their differences between two substrates under one metal beat predicting none, though for electrons only narrowly without the gaps of over 5 eV, but those between two metals on one substrate didn't: they were 0.44 eV off against 0.38, though 70% of those measured at 0.2 eV or more had the right sign. The works were compared with those of 62 pairs, mostly from liquid drops on ceramics or glass and then raised by 28% (the median by which the solid metals' calculated surface energies exceed their liquids' measured surface tensions), and were 0.76 J/m² too high on average, most of all on nitrides, SiC and diamond, and their differences were worse than predicting none (1.04 against 0.54 J/m²). The dipole is unchecked. Where two metals' barriers were calculated to differ by 0.65 eV or more, the measured difference was typically a third of that, so a ranking of metals is the calculation's, and may not hold in real contacts. The 25 electron barriers that were calculated at 0.6 eV or less, with 1.5 eV or more for holes, were 0.5 eV too low on average. About a fifth of the library was added after this comparison: most of its magnets, ordered alloys and semimetals, every crystal of over 24 atoms, and those with Pr, Nd or a noble gas. Eleven electron barriers with those metals, seven of them Cr's, were then 0.77 eV off, or 0.43 without Cr on BN, which was 2.2 eV too low. Three more were stopped unfinished.", "properties": {"electron barrier": {"bar": "missed, with an error in a change of substrate of 0.63 eV, against a bar of 0.40 and 1.31 for predicting no change", "least_change_taken_as_resolved": "0.65 eV"}, "hole barrier": {"bar": "missed, with an error in a change of substrate of 0.80 eV, against a bar of 0.40 and 1.71 for predicting no change", "least_change_taken_as_resolved": "0.8 eV"}}, "failed": {"a barrier's change between two metals on one substrate": "an error of 0.44 eV, against a bar of 0.40 and 0.38 for predicting no change", "work of separation": "an error in a change of 1.04 J/m², against a bar of 0.45 and 0.54 for predicting no change"}}, "known_limit": "Against measurements of liquid metals on crystals with a gap, this method's works of separation did worse than predicting no change. They are those of ideal, clean faces, and can be many times the measured ones, above all on diamond, SiC and nitrides. Our DFT code often warns that a k-mesh, which is shifted off Γ, lacks the crystal's symmetry. For 107 bulk crystals with that warning, the HSE06 gaps were within 0.1 eV of VASP's. Its effect on the slabs is untested.", "warnings": ["Nothing tests how far the two crystals would react in time, or whether this interface could be grown. Other faces, endings or oxygen contents can give very different values."], "substrate": {"formula": "BaO", "space_group": "Fm-3m", "lattice_lengths_A": [5.516, 5.516, 5.516], "face": "(100)", "cells_in_the_ending": 1, "outer_planes_before_relaxing": "BaO, BaO at 2.8 Å", "on_the_relaxed_bare_face": "each element's outermost atom lies at a depth of 0.0 Å for Ba and 0.1 Å for O", "hse06_gap_eV": 3.23, "r2scan_rvv10_gap_without_spin_orbit_coupling_eV": 2.27, "spin_orbit_coupling_included": true, "bare_ionisation_energy_eV": 4.07, "bare_electron_affinity_eV": 0.84}, "film": {"formula": "Ni2B", "space_group": "I4/mcm", "lattice_lengths_A": [4.922, 4.922, 4.195], "face": "(101)", "cells_in_the_ending": 1, "outer_planes_before_relaxing": "NiB, Ni at 0.5 Å, NiB at 1.7 Å, Ni at 2.1 Å", "on_the_relaxed_bare_face": "each element's outermost atom lies at a depth of 0.0 Å for Ni and 0.3 Å for B", "note": "The lattice lengths are the unstrained crystal's, and the bare levels the strained film's.", "bare_work_function_eV": 5.02}, "fit": "4 cells of Ni₂B(101) on 4 of BaO(100), with [1-1-1] along [011], in 60.9 Å² and 140 atoms; the film is strained by −0.2% and −4.2% in the plane and +2.8% along its normal", "values": {"electron_barrier_eV": 1.14, "hole_barrier_eV": 2.08, "work_of_separation_J_per_m2": 1.4, "shortest_distance_across_A": 1.95, "interface_dipole_eV": 3.04}, "standard_errors": {}, "definitions": {"electron_barrier_eV": "The substrate's conduction edge less the Fermi level.", "hole_barrier_eV": "The Fermi level less the substrate's valence edge.", "work_of_separation_J_per_m2": "The energy to part the interface into two relaxed slabs, with the film still strained.", "shortest_distance_across_A": "The shortest distance between an atom of the substrate and one of the film.", "interface_dipole_eV": "How far joining raises the film's levels against the substrate's, from where a common vacuum level puts them."}, "search": ["the learned potential PET-MAD, with D3's dispersion, relaxed 32 placings, and has a work of separation of 1.50 J/m² for this one", "BaO ends, before relaxing and in one cell of its face, in BaO, BaO at 2.8 Å", "Ni₂B ends, before relaxing and in one cell of its face, in NiB, Ni at 0.5 Å, NiB at 1.7 Å, Ni at 2.1 Å"], "other_endings": [], "bonding": "shortest distance across 1.95 Å (Ni–O, the film's atom first); contacts within 1.17 times their covalent radii and 0.7 Å of both atoms' shortest: Ni–O 4.9 per nm² at 1.95–1.98 Å, Ni–Ba 9.9 per nm² at 2.96–3.23 Å, B–Ba 6.6 per nm² at 3.05–3.33 Å", "structure": {"cell_A": [[3.901, 0.0, 0.0], [0.0, 15.603, 0.0], [0.0, 0.0, 43.2]], "symbols": "Ba O Ba O Ba O Ba O Ba O Ba O Ba O Ba O Ba O Ba O Ba O Ba O Ba O Ba O Ba O Ba O Ba O Ba O Ba O Ba O Ba O Ba O Ba O Ba O Ba O Ba O Ba O Ba O Ni B Ni Ni B Ni Ni B Ni Ni B Ni Ni B Ni Ni B Ni Ni B Ni Ni B Ni Ni B Ni Ni B Ni Ni B Ni Ni B Ni Ni B Ni Ni B Ni Ni B Ni Ni B Ni Ni B Ni Ni B Ni Ni B Ni Ni B Ni Ni B Ni Ni B Ni Ni B Ni Ni B Ni Ni B Ni Ni B Ni Ni B Ni Ni B Ni", "substrate_atoms": 56, "positions_from_the_learned_potential_A": [[3.9, 3.9, 7.04], [1.95, 1.94, 7.18], [1.95, 1.95, 9.77], [3.89, 3.9, 9.71], [-0.0, 3.9, 12.55], [1.95, 1.95, 12.55], [1.95, 1.95, 15.31], [-0.0, 3.9, 15.31], [-0.0, 3.9, 18.06], [1.95, 1.95, 18.06], [2.02, 1.92, 20.86], [0.03, 3.94, 20.84], [3.64, 15.38, 23.62], [2.55, 2.11, 23.82], [3.9, 7.8, 7.04], [1.95, 5.84, 7.18], [1.95, 5.85, 9.77], [3.89, 7.81, 9.71], [-0.0, 7.8, 12.55], [1.95, 5.85, 12.55], [1.95, 5.85, 15.31], [-0.0, 7.8, 15.31], [-0.0, 7.8, 18.06], [1.95, 5.85, 18.06], [2.03, 5.86, 20.83], [3.9, 7.77, 20.85], [0.54, 3.86, 23.58], [2.06, 5.97, 23.77], [3.9, 11.7, 7.04], [1.95, 9.74, 7.18], [1.95, 9.76, 9.77], [3.89, 11.71, 9.71], [-0.0, 11.7, 12.55], [1.95, 9.75, 12.55], [1.95, 9.75, 15.31], [-0.0, 11.7, 15.31], [-0.0, 11.7, 18.06], [1.95, 9.75, 18.06], [1.88, 9.78, 20.87], [3.83, 11.61, 20.79], [0.03, 7.79, 23.61], [1.61, 9.85, 23.76], [3.9, 15.6, 7.04], [1.95, 13.64, 7.18], [1.95, 13.66, 9.77], [3.89, 0.0, 9.71], [0.0, -0.0, 12.55], [1.95, 13.65, 12.55], [1.95, 13.65, 15.31], [0.0, -0.0, 15.31], [-0.0, 0.0, 18.06], [1.95, 13.65, 18.06], [1.85, 13.63, 20.73], [3.89, 0.1, 20.79], [3.66, 11.79, 23.61], [1.71, 13.68, 23.17], [3.4, 10.94, 36.16], [3.38, 13.05, 35.93], [1.44, 12.57, 35.76], [0.41, 14.4, 34.64], [2.35, 13.84, 34.39], [3.33, 12.06, 34.08], [1.35, 12.64, 32.96], [2.32, 10.83, 32.73], [3.29, 14.21, 32.46], [3.24, 12.16, 31.35], [1.29, 11.63, 31.08], [1.28, 13.72, 30.84], [3.21, 14.33, 29.72], [0.28, 12.49, 29.47], [2.24, 11.94, 29.22], [1.25, 13.84, 28.22], [3.17, 13.3, 27.86], [0.3, 11.5, 27.54], [2.22, 12.15, 26.47], [2.16, 14.17, 26.33], [0.23, 13.65, 26.14], [0.47, 7.04, 36.16], [0.46, 9.15, 35.93], [2.42, 8.67, 35.76], [1.39, 10.5, 34.64], [3.32, 9.94, 34.39], [0.41, 8.16, 34.08], [2.32, 8.74, 32.96], [3.29, 6.93, 32.73], [0.36, 10.31, 32.46], [0.32, 8.26, 31.35], [2.26, 7.73, 31.08], [2.26, 9.82, 30.84], [0.29, 10.39, 29.67], [1.26, 8.6, 29.44], [3.21, 8.08, 29.19], [2.19, 9.92, 28.03], [0.29, 9.42, 27.69], [1.24, 7.6, 27.53], [3.18, 8.23, 26.45], [3.24, 10.27, 26.3], [1.35, 9.85, 25.7], [1.45, 3.14, 36.16], [1.43, 5.24, 35.93], [3.4, 4.77, 35.76], [2.36, 6.6, 34.64], [0.4, 6.04, 34.39], [1.38, 4.26, 34.08], [3.3, 4.84, 32.96], [0.37, 3.03, 32.73], [1.34, 6.41, 32.46], [1.29, 4.35, 31.35], [3.24, 3.83, 31.08], [3.23, 5.92, 30.84], [1.25, 6.51, 29.68], [2.21, 4.7, 29.45], [0.25, 4.19, 29.19], [3.1, 6.03, 28.03], [1.18, 5.52, 27.69], [2.12, 3.7, 27.55], [0.15, 4.32, 26.46], [0.18, 6.36, 26.3], [2.13, 5.93, 25.72], [2.42, 14.84, 36.16], [2.41, 1.34, 35.93], [0.47, 0.87, 35.76], [3.34, 2.7, 34.64], [1.37, 2.14, 34.39], [2.36, 0.35, 34.08], [0.37, 0.94, 32.96], [1.34, 14.73, 32.73], [2.31, 2.51, 32.46], [2.27, 0.45, 31.35], [0.31, 15.53, 31.08], [0.3, 2.02, 30.84], [2.22, 2.62, 29.69], [3.19, 0.81, 29.49], [1.24, 0.35, 29.18], [0.11, 2.13, 28.02], [2.1, 1.63, 27.68], [3.14, 15.43, 27.57], [1.16, 0.39, 26.41], [1.02, 2.46, 26.3], [2.94, 2.07, 25.74]], "relaxed_positions_A": [[3.9, 3.9, 7.04], [1.95, 1.94, 7.18], [1.95, 1.95, 9.77], [3.89, 3.9, 9.71], [0.0, 3.9, 12.55], [1.95, 1.95, 12.55], [1.95, 1.95, 15.31], [0.0, 3.9, 15.31], [0.0, 3.9, 18.06], [1.95, 1.95, 18.06], [2.04, 1.91, 20.86], [0.04, 3.93, 20.82], [3.64, 15.36, 23.6], [2.59, 2.11, 23.79], [3.9, 7.8, 7.04], [1.95, 5.84, 7.18], [1.95, 5.85, 9.77], [3.89, 7.81, 9.71], [0.0, 7.8, 12.55], [1.95, 5.85, 12.55], [1.95, 5.85, 15.31], [0.0, 7.8, 15.31], [0.0, 7.8, 18.06], [1.95, 5.85, 18.06], [2.03, 5.84, 20.82], [3.9, 7.76, 20.83], [0.58, 3.84, 23.58], [2.08, 5.97, 23.77], [3.9, 11.7, 7.04], [1.95, 9.74, 7.18], [1.95, 9.76, 9.77], [3.89, 11.71, 9.71], [0.0, 11.7, 12.55], [1.95, 9.75, 12.55], [1.95, 9.75, 15.31], [0.0, 11.7, 15.31], [0.0, 11.7, 18.06], [1.95, 9.75, 18.06], [1.88, 9.76, 20.86], [3.83, 11.6, 20.78], [0.07, 7.76, 23.6], [1.59, 9.86, 23.76], [3.9, 15.6, 7.04], [1.95, 13.64, 7.18], [1.95, 13.66, 9.77], [3.89, 0.0, 9.71], [0.0, 0.0, 12.55], [1.95, 13.65, 12.55], [1.95, 13.65, 15.31], [0.0, 0.0, 15.31], [0.0, 0.0, 18.06], [1.95, 13.65, 18.06], [1.85, 13.62, 20.73], [3.89, 0.08, 20.79], [3.62, 11.75, 23.6], [1.69, 13.66, 23.17], [3.39, 10.98, 36.17], [3.38, 13.08, 35.94], [1.44, 12.61, 35.77], [0.4, 14.44, 34.65], [2.34, 13.88, 34.4], [3.32, 12.09, 34.09], [1.34, 12.68, 32.97], [2.31, 10.87, 32.74], [3.28, 14.25, 32.47], [3.24, 12.19, 31.36], [1.28, 11.67, 31.09], [1.27, 13.76, 30.85], [3.2, 14.36, 29.72], [0.28, 12.51, 29.49], [2.24, 11.97, 29.21], [1.23, 13.86, 28.2], [3.16, 13.32, 27.86], [0.28, 11.51, 27.56], [2.22, 12.16, 26.48], [2.16, 14.18, 26.34], [0.23, 13.63, 26.12], [0.47, 7.08, 36.17], [0.45, 9.18, 35.94], [2.41, 8.71, 35.77], [1.38, 10.53, 34.65], [3.32, 9.98, 34.4], [0.4, 8.19, 34.09], [2.32, 8.78, 32.97], [3.28, 6.97, 32.74], [0.35, 10.35, 32.47], [0.31, 8.29, 31.36], [2.25, 7.77, 31.09], [2.25, 9.86, 30.85], [0.28, 10.42, 29.68], [1.26, 8.62, 29.46], [3.2, 8.1, 29.19], [2.18, 9.94, 28.03], [0.27, 9.42, 27.72], [1.23, 7.61, 27.54], [3.18, 8.25, 26.44], [3.23, 10.27, 26.31], [1.34, 9.84, 25.71], [1.44, 3.18, 36.17], [1.43, 5.28, 35.94], [3.39, 4.81, 35.77], [2.35, 6.63, 34.65], [0.39, 6.08, 34.4], [1.37, 4.29, 34.09], [3.29, 4.88, 32.97], [0.36, 3.07, 32.74], [1.33, 6.45, 32.47], [1.29, 4.39, 31.36], [3.23, 3.87, 31.09], [3.22, 5.96, 30.85], [1.25, 6.53, 29.68], [2.21, 4.72, 29.47], [0.25, 4.22, 29.19], [3.09, 6.04, 28.04], [1.17, 5.53, 27.72], [2.11, 3.71, 27.56], [0.15, 4.34, 26.46], [0.17, 6.36, 26.31], [2.13, 5.93, 25.73], [2.42, 14.88, 36.17], [2.4, 1.38, 35.94], [0.46, 0.91, 35.77], [3.33, 2.73, 34.65], [1.37, 2.18, 34.4], [2.35, 0.39, 34.09], [0.37, 0.98, 32.97], [1.33, 14.77, 32.74], [2.3, 2.55, 32.47], [2.26, 0.49, 31.36], [0.3, 15.57, 31.09], [0.3, 2.06, 30.85], [2.21, 2.65, 29.69], [3.19, 0.83, 29.49], [1.23, 0.36, 29.19], [0.11, 2.15, 28.03], [2.09, 1.64, 27.7], [3.13, 15.43, 27.58], [1.15, 0.4, 26.43], [1.01, 2.46, 26.31], [2.93, 2.06, 25.74]], "largest_force_eV_per_A": 0.038}, "run_times": ["structure search with the learned potential PET-MAD and D3 (140 atoms): 303 s on 16 vCPUs (Intel Xeon).", "r²SCAN+rVV10 potentials and edges of a bulk crystal in our DFT code (2 atoms): 4 s on 16 vCPUs (AMD EPYC).", "HSE06 band edges of a bulk crystal in our DFT code (2 atoms): 5 s on 16 vCPUs (AMD EPYC).", "r²SCAN+rVV10 relaxation of a slab in our DFT code, 3 runs (56 to 140 atoms): 48 to 491 s each on 16 vCPUs (AMD EPYC, Intel Xeon).", "r²SCAN+rVV10 single point of a slab in our DFT code, 3 runs (56 to 140 atoms): 29 to 230 s each on 16 vCPUs (AMD EPYC, Intel Xeon)."]}